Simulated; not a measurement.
{"material": "amorphous Si₆₅Al₂₇Y₈ oxide", "family": "silicate, aluminate and oxynitride glasses", "design": {"Al": 27, "Mg": 0, "Sr": 0, "La": 0, "Y": 8, "Sc": 0, "Ta": 0, "Ti": 0, "nitrogen": 0}, "nominal_atomic_percent": {"Si": 23.01, "Al": 9.56, "Y": 2.83, "O": 64.6}, "method": "One small cell of this glass, which a learned potential quenched from the melt. r²SCAN in the DFT code relaxed the atoms without spin, in a cell whose volume the potential had set, and HSE06 was run on the result. A gap lies between a cell's highest filled and lowest empty levels at Γ, so tail and defect states count. The formation energy is from the elements' crystals and O₂ and N₂ molecules, with no correction. The quench is many orders of magnitude faster than any real melt's, and the glass has no hydrogen or pores, so a deposited film may be denser or lighter. This composition may crystallise or unmix when it is really melted.", "check_against_measurements": "None of these values has been checked against measurements.", "atoms_in_the_cell": {"Al": 8, "O": 53, "Si": 19, "Y": 2}, "shows_crystalline_order": false, "formation_energy_ev_per_atom": -3.015, "r2scan_gap_ev": 4.631, "hse06_gap_ev": 5.731, "relaxation": {"converged": true, "steps": 7, "energy_change_ev": -0.095, "largest_force_left_ev_per_angstrom": 0.03}, "structure_from_the_learned_potential": {"cubic_cell_side_angstrom": 10.539, "positions_angstrom": {"Al": [[8.725, 7.769, 5.037], [7.41, 0.849, 9.924], [8.049, 0.165, 1.971], [5.708, 8.889, 7.969], [0.986, 5.697, 6.986], [3.625, 9.246, 2.73], [7.152, 10.392, 4.806], [0.643, 2.982, 7.567]], "O": [[7.222, 9.737, 8.736], [4.567, 8.568, 9.302], [2.031, 8.568, 9.652], [4.942, 8.159, 3.334], [1.977, 6.379, 5.793], [3.809, 5.232, 8.671], [0.961, 9.623, 2.331], [9.083, 6.43, 6.112], [5.432, 0.067, 5.014], [9.962, 9.079, 9.196], [2.471, 8.442, 3.875], [0.718, 10.147, 4.899], [0.681, 1.503, 6.725], [5.033, 5.192, 1.465], [6.762, 7.187, 1.616], [3.857, 4.999, 3.75], [10.196, 7.931, 4.041], [2.922, 0.31, 6.045], [7.102, 9.615, 3.005], [8.084, 9.26, 5.669], [7.314, 7.183, 4.132], [6.069, 6.014, 9.938], [3.924, 2.561, 8.127], [10.19, 4.398, 7.031], [5.9, 3.414, 4.247], [8.282, 3.44, 3.169], [5.028, 0.202, 7.621], [7.683, 1.48, 4.745], [4.509, 8.664, 6.49], [3.613, 8.839, 1.037], [3.437, 0.419, 9.691], [0.636, 2.846, 9.258], [8.159, 7.366, 9.654], [3.715, 0.437, 2.766], [7.519, 4.534, 0.998], [1.987, 4.104, 7.247], [8.083, 9.888, 0.399], [9.653, 3.118, 0.88], [4.374, 4.379, 6.204], [7.855, 5.149, 8.107], [2.593, 5.583, 1.321], [8.896, 1.551, 9.421], [6.397, 7.316, 7.663], [0.441, 0.899, 0.497], [7.452, 1.722, 1.256], [1.418, 1.685, 2.855], [1.186, 9.451, 7.366], [3.401, 2.513, 4.468], [9.505, 0.643, 2.688], [0.724, 6.889, 8.24], [3.508, 3.065, 1.983], [5.866, 1.53, 9.648], [7.946, 3.96, 5.748]], "Si": [[3.023, 1.854, 3.0], [3.575, 4.07, 7.624], [0.79, 8.454, 8.562], [6.464, 5.723, 0.962], [8.414, 8.954, 9.587], [7.142, 6.442, 8.758], [1.318, 0.114, 6.291], [3.384, 9.392, 10.083], [8.688, 5.005, 6.703], [0.875, 8.933, 3.836], [3.621, 4.676, 2.117], [8.214, 3.181, 1.588], [10.181, 2.097, 10.241], [4.409, 3.737, 4.71], [0.449, 0.62, 2.097], [6.538, 8.008, 3.024], [4.391, 10.264, 6.143], [4.549, 1.264, 8.821], [7.471, 3.033, 4.514]], "Y": [[3.751, 7.022, 5.113], [3.689, 6.552, 10.251]]}}, "structure_relaxed_by_dft": {"cubic_cell_side_angstrom": 10.539, "positions_angstrom": {"Al": [[8.726, 7.768, 5.027], [7.413, 0.864, 9.93], [8.072, 0.139, 1.978], [5.713, 8.881, 7.972], [0.961, 5.71, 6.98], [3.58, 9.245, 2.702], [7.175, 10.392, 4.846], [0.639, 2.973, 7.576]], "O": [[7.231, 9.746, 8.728], [4.566, 8.567, 9.301], [2.019, 8.587, 9.617], [4.931, 8.176, 3.291], [1.968, 6.394, 5.804], [3.801, 5.248, 8.654], [1.031, 9.65, 2.321], [9.126, 6.437, 6.107], [5.452, 0.091, 5.047], [9.969, 9.122, 9.179], [2.46, 8.424, 3.873], [0.723, 10.177, 4.858], [0.692, 1.491, 6.743], [4.993, 5.251, 1.427], [6.766, 7.168, 1.625], [3.885, 4.994, 3.757], [10.176, 7.969, 4.005], [2.926, 0.287, 6.039], [7.125, 9.604, 3.026], [8.096, 9.245, 5.687], [7.287, 7.184, 4.147], [6.108, 5.993, 9.935], [3.915, 2.57, 8.15], [10.184, 4.389, 7.032], [5.902, 3.371, 4.273], [8.292, 3.433, 3.192], [5.024, 0.199, 7.636], [7.716, 1.476, 4.778], [4.525, 8.663, 6.485], [3.57, 8.825, 1.011], [3.424, 0.426, 9.693], [0.635, 2.863, 9.272], [8.181, 7.38, 9.625], [3.715, 0.435, 2.767], [7.473, 4.486, 1.032], [1.976, 4.115, 7.261], [8.1, 9.889, 0.392], [9.656, 3.115, 0.898], [4.365, 4.352, 6.213], [7.874, 5.161, 8.096], [2.566, 5.578, 1.359], [8.887, 1.579, 9.416], [6.403, 7.31, 7.666], [0.421, 0.903, 0.489], [7.469, 1.694, 1.272], [1.426, 1.714, 2.818], [1.16, 9.405, 7.296], [3.386, 2.507, 4.472], [9.526, 0.612, 2.7], [0.682, 6.889, 8.237], [3.54, 3.07, 1.997], [5.853, 1.532, 9.676], [7.935, 3.97, 5.753]], "Si": [[3.026, 1.855, 2.997], [3.558, 4.07, 7.632], [0.774, 8.46, 8.539], [6.471, 5.713, 0.964], [8.423, 8.97, 9.575], [7.16, 6.448, 8.75], [1.313, 0.109, 6.269], [3.374, 9.392, 10.054], [8.699, 5.018, 6.694], [0.87, 8.946, 3.812], [3.616, 4.683, 2.127], [8.222, 3.158, 1.613], [10.175, 2.11, 10.242], [4.41, 3.722, 4.716], [0.461, 0.627, 2.086], [6.532, 8.007, 3.026], [4.399, 10.257, 6.152], [4.548, 1.26, 8.834], [7.483, 3.018, 4.53]], "Y": [[3.726, 7.028, 5.106], [3.677, 6.522, 10.287]]}}, "run_times": ["a learned potential's quench at 7 K/ps in LAMMPS, 4 melts to a run, 4 runs (401 atoms): 4,812 to 4,901 s each on 4 vCPUs (AMD EPYC).", "a learned potential's quench of 6 small cells in LAMMPS (79 atoms): 186 s on 4 vCPUs (AMD EPYC).", "r²SCAN relaxation, 6 runs (79 to 82 atoms): 25 to 59 s each on 16 vCPUs (AMD EPYC, Intel Xeon).", "r²SCAN single point, 6 runs (79 to 82 atoms): 7 to 17 s each on 16 vCPUs (AMD EPYC, Intel Xeon).", "HSE06 single point, 6 runs (79 to 82 atoms): 21 to 32 s each on 16 vCPUs (AMD EPYC, Intel Xeon)."]}